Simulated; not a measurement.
{"series": "The 180° wall on (11-20), the armchair inversion boundary, in bulk CdSe that is strained across its polar axis", "what_changes": "the biaxial strain", "about": "These values are gathered from the members' own records, and the series may have further members that aren't given here. A pair of members is compared in the methods that have both. The methods disagree on it if two put it in opposite orders, each by more than any stated margin, and it's otherwise too close to tell if one is within that margin. Signs are counted likewise. A percentage is null where the mean size is within the margin. Agreement between methods doesn't show that they're right.", "quantities": [{"quantity": "the wall's energy, in mJ/m²", "methods_and_checks": ["Plane-wave PAW DFT at 0 K in the DFT code. r²SCAN+rVV10, r²SCAN and PBEsol each have their own structures, and the LDA and HSE06 are single points on the first's, scaled to their own lattices. No directly measured wall energy was found to check these against."], "members": [{"member": "−3%", "r²SCAN+rVV10": 159.5, "r²SCAN": 139.0, "PBEsol": 135.5, "LDA": 160.2, "HSE06": 128.8}, {"member": "0%", "r²SCAN+rVV10": 125.9, "r²SCAN": 109.7, "PBEsol": 108.4, "LDA": 129.0, "HSE06": 102.2}, {"member": "+3%", "r²SCAN+rVV10": 93.1, "r²SCAN": 81.4, "PBEsol": 81.0, "LDA": 96.9, "HSE06": 76.9}], "agreement": {"margin": 2.0, "all methods": {"on_each_member's_sign": {"agree": 3, "disagree": 0}, "on_each_pair's_order": {"agree": 3, "disagree": 0}}, "r²SCAN against r²SCAN+rVV10": {"on_each_member's_sign": {"agree": 3, "disagree": 0}, "on_each_pair's_order": {"agree": 3, "disagree": 0}, "mean_difference": -16.1, "mean_absolute_difference_as_percent_of_the_mean_size": 12.8, "mean_absolute_difference_in_changes_between_members_as_percent_of_their_mean_size": 13.3}, "PBEsol against r²SCAN+rVV10": {"on_each_member's_sign": {"agree": 3, "disagree": 0}, "on_each_pair's_order": {"agree": 3, "disagree": 0}, "mean_difference": -17.9, "mean_absolute_difference_as_percent_of_the_mean_size": 14.2, "mean_absolute_difference_in_changes_between_members_as_percent_of_their_mean_size": 17.9}, "LDA against r²SCAN+rVV10": {"on_each_member's_sign": {"agree": 3, "disagree": 0}, "on_each_pair's_order": {"agree": 3, "disagree": 0}, "mean_difference": 2.53, "mean_absolute_difference_as_percent_of_the_mean_size": 2.0, "mean_absolute_difference_in_changes_between_members_as_percent_of_their_mean_size": 4.7}, "HSE06 against r²SCAN+rVV10": {"on_each_member's_sign": {"agree": 3, "disagree": 0}, "on_each_pair's_order": {"agree": 3, "disagree": 0}, "mean_difference": -23.5, "mean_absolute_difference_as_percent_of_the_mean_size": 18.7, "mean_absolute_difference_in_changes_between_members_as_percent_of_their_mean_size": 21.8}}}, {"quantity": "the barrier to one step of the whole wall, in mJ/m²", "methods_and_checks": ["Plane-wave PAW DFT at 0 K in the DFT code. r²SCAN+rVV10, r²SCAN and PBEsol each have their own structures, and the LDA and HSE06 are single points on the first's, scaled to their own lattices. These barriers are for a periodic cell, and none has been checked against a measurement. In AlN eight defects' effects on one changed by 100% of their mean size, on average, in a cell of twice the area."], "members": [{"member": "−3%", "r²SCAN+rVV10": 120.1, "r²SCAN": 117.7, "PBEsol": 127.5, "LDA": 138.1, "HSE06": 118.5}, {"member": "0%", "r²SCAN+rVV10": 93.1, "r²SCAN": 91.5, "PBEsol": 99.1, "LDA": 107.9, "HSE06": 92.8}, {"member": "+3%", "r²SCAN+rVV10": 69.6, "r²SCAN": 70.4, "PBEsol": 75.9, "LDA": 81.5, "HSE06": 73.0}], "agreement": {"margin": 2.0, "all methods": {"on_each_member's_sign": {"agree": 3, "disagree": 0}, "on_each_pair's_order": {"agree": 3, "disagree": 0}}, "r²SCAN against r²SCAN+rVV10": {"on_each_member's_sign": {"agree": 3, "disagree": 0}, "on_each_pair's_order": {"agree": 3, "disagree": 0}, "mean_difference": -1.07, "mean_absolute_difference_as_percent_of_the_mean_size": 1.7, "mean_absolute_difference_in_changes_between_members_as_percent_of_their_mean_size": 6.3}, "PBEsol against r²SCAN+rVV10": {"on_each_member's_sign": {"agree": 3, "disagree": 0}, "on_each_pair's_order": {"agree": 3, "disagree": 0}, "mean_difference": 6.57, "mean_absolute_difference_as_percent_of_the_mean_size": 7.0, "mean_absolute_difference_in_changes_between_members_as_percent_of_their_mean_size": 2.8}, "LDA against r²SCAN+rVV10": {"on_each_member's_sign": {"agree": 3, "disagree": 0}, "on_each_pair's_order": {"agree": 3, "disagree": 0}, "mean_difference": 14.9, "mean_absolute_difference_as_percent_of_the_mean_size": 15.8, "mean_absolute_difference_in_changes_between_members_as_percent_of_their_mean_size": 12.1}, "HSE06 against r²SCAN+rVV10": {"on_each_member's_sign": {"agree": 3, "disagree": 0}, "on_each_pair's_order": {"agree": 3, "disagree": 0}, "mean_difference": 0.5, "mean_absolute_difference_as_percent_of_the_mean_size": 1.9, "mean_absolute_difference_in_changes_between_members_as_percent_of_their_mean_size": 9.9}}}]}